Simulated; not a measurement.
{"formula": "Ba3AlO4F", "space_group": "Pnma", "property": "elastic stiffness", "method": {"name": "r²SCAN, from the stresses under strains of about 1% with the atoms relaxed, at 0 K", "program": "dft", "known_error": "In our tests of r²SCAN on semiconductors and insulators without moments, the bulk modulus was typically 6% from the measured one (167 crystals), and the shear modulus 4%, mostly too high (57)."}, "notes": ["The constants are the independent ones, in Voigt's notation, with x along a and y in the plane of a and b.", "The first three moduli are a polycrystal's, as Hill's means of Reuss's and Voigt's bounds, and they give the sound speeds and the Debye temperature. The hydrostatic bulk modulus is a single crystal's, in the limit of zero pressure. The minimum conductivity is Cahill's estimate of what vibrations alone would carry in the same solid fully disordered, at high temperature, and isn't the crystal's.", "An elastically stable crystal can still have unstable vibrations.", "The remaining notes are on the crystal's structure and ground state.", "The gap in r²SCAN is typically 20 to 30% too narrow, by our tests."], "values": {"bulk_modulus_GPa": 80.8, "shear_modulus_GPa": 37.5, "young_modulus_GPa": 97.5, "poisson_ratio": 0.3, "elastically_stable": true, "elastic_constants_GPa": {"C11": 128, "C12": 59.9, "C13": 49.6, "C22": 150, "C23": 66.3, "C33": 108, "C44": 44.1, "C55": 38.5, "C66": 37.2}, "density_g_per_cm3": 5.62, "hydrostatic_bulk_modulus_GPa": 79.6, "bulk_modulus_bounds_GPa": [79.6, 82.0], "shear_modulus_bounds_GPa": [37.1, 38.0], "universal_anisotropy_index": 0.15, "bulk_over_shear_modulus": 2.15, "young_moduli_along_x_y_z_GPa": [97.1, 101, 74.0], "linear_compressibilities_along_x_y_z_per_TPa": [4.5, 2.34, 5.73], "longitudinal_sound_speed_km_per_s": 4.82, "transverse_sound_speed_km_per_s": 2.58, "mean_sound_speed_km_per_s": 2.89, "debye_temperature_K": 333, "minimum_lattice_thermal_conductivity_W_per_m_K": 0.84}, "structure": {"cell": {"a": 10.441, "b": 8.136, "c": 7.259}, "sites": [["Ba", "4c", 0.035, 0.25, 0.0993], ["Ba", "8d", 0.1673, 0.0249, 0.6001], ["Al", "4c", 0.3976, 0.25, 0.8104], ["O", "4c", 0.2324, 0.25, 0.8704], ["O", "4c", 0.4898, 0.25, 0.0153], ["O", "8d", 0.0717, 0.5655, 0.1936], ["F", "4c", 0.2716, 0.25, 0.3372]], "relaxed_in": "r²SCAN", "starting_structure": "a guess, made by putting other elements into another crystal's structure, and relaxing or resizing it with learned potentials"}, "ground_state": {"method": "r²SCAN", "program": "dft", "energy_above_hull_meV_per_atom": 0, "magnetic_order": "none"}, "run_times": {"this_property": ["r²SCAN relaxation in a fixed cell for the elastic constants, 7 runs (36 atoms, 36 k-points): from 19 s (3 steps) to 37 s (5 steps) on 16 vCPUs (AMD EPYC), summing to 3.6 min."]}}